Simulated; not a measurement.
{"series": "Adsorption of the fluorocarbons on Si₀.₅Ge₀.₅(100)-(2×1), with one Cl on each dimer atom", "what_changes": "the carbon frame", "about": "These values are gathered from the members' own records, and the series may have further members that aren't given here. A pair of members is compared in the methods that have both. The methods disagree on it if two put it in opposite orders, each by more than any stated margin, and it's otherwise too close to tell if one is within that margin. Signs are counted likewise. A percentage is null where the mean size is within the margin. Agreement between methods doesn't show that they're right.", "quantities": [{"quantity": "adsorption energy, in eV", "methods_and_checks": ["Plane-wave PAW DFT, with one adsorbate in a periodic slab's cell. A learned potential proposed the poses, r²SCAN+rVV10 relaxed the best, and the other functionals took its lowest structure, which they relaxed again on metals and left as it was elsewhere, so another form may be lower in them. Each value is for the lowest structure found in which the adsorbate stays whole, counted from the clean slab and the free adsorbate, and is negative for binding. A member that reacted in every start, or in effect in its lowest structure, is missing. Reactions weren't searched for and no barrier was calculated, so a member with no remark on a lower product may be only metastable too. Members can also differ in their cell, as each one's coverage shows, and unlike surfaces in their slab's thickness and in how fully they're ended."], "members": [{"member": "CF4", "note": "0.8 per nm²; no bond to the surface; its class is unchecked against measurements", "r²SCAN+rVV10": -0.16, "rev-vdW-DF2": -0.11, "RPBE-D3": -0.08, "HSE06-D3": -0.1, "ωB97M-V": -0.14}, {"member": "C4F6", "note": "0.8 per nm²; no bond to the surface; its class is unchecked against measurements", "r²SCAN+rVV10": -0.34, "rev-vdW-DF2": -0.26, "RPBE-D3": -0.21, "HSE06-D3": -0.27, "ωB97M-V": -0.34}, {"member": "C4F8", "note": "0.8 per nm²; no bond to the surface; its class is unchecked against measurements", "r²SCAN+rVV10": -0.26, "rev-vdW-DF2": -0.19, "RPBE-D3": -0.13, "HSE06-D3": -0.19, "ωB97M-V": -0.26}], "agreement": {"margin": 0.05, "all methods": {"on_each_member's_sign": {"agree": 3, "disagree": 0}, "on_each_pair's_order": {"agree": 2, "disagree": 0, "too_close_to_tell": 1}}, "rev-vdW-DF2 against r²SCAN+rVV10": {"on_each_member's_sign": {"agree": 3, "disagree": 0}, "on_each_pair's_order": {"agree": 3, "disagree": 0}, "mean_difference": 0.0667, "mean_absolute_difference_as_percent_of_the_mean_size": 26.3, "mean_absolute_difference_in_changes_between_members_as_percent_of_their_mean_size": 16.7}, "RPBE-D3 against r²SCAN+rVV10": {"on_each_member's_sign": {"agree": 3, "disagree": 0}, "on_each_pair's_order": {"agree": 2, "disagree": 0, "too_close_to_tell": 1}, "mean_difference": 0.113, "mean_absolute_difference_as_percent_of_the_mean_size": 44.7, "mean_absolute_difference_in_changes_between_members_as_percent_of_their_mean_size": 27.8}, "HSE06-D3 against r²SCAN+rVV10": {"on_each_member's_sign": {"agree": 3, "disagree": 0}, "on_each_pair's_order": {"agree": 3, "disagree": 0}, "mean_difference": 0.0667, "mean_absolute_difference_as_percent_of_the_mean_size": 26.3, "mean_absolute_difference_in_changes_between_members_as_percent_of_their_mean_size": 5.6}, "ωB97M-V against r²SCAN+rVV10": {"on_each_member's_sign": {"agree": 3, "disagree": 0}, "on_each_pair's_order": {"agree": 3, "disagree": 0}, "mean_difference": 0.00667, "mean_absolute_difference_as_percent_of_the_mean_size": 2.6, "mean_absolute_difference_in_changes_between_members_as_percent_of_their_mean_size": 11.1}}}]}